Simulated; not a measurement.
{"formula": "Sc4MnZn", "space_group": "P-1", "property": "Bader charges", "method": {"name": "r²SCAN, with Bader's analysis of the density", "program": "our DFT code", "known_error": "In our tests on over 100 crystals, our DFT code's and VASP's mean charges of an element differed by 0.01 e in the median, and by about 0.3 e at most, in perchlorates, where our DFT code's match a calculation with all the electrons."}, "notes": ["Sites are numbered by element in the order of the structure's list, and are given only where an element's atoms differ by 0.05 e or more.", "A Bader charge is not an oxidation state: in a salt it's usually smaller, and in an alloy it also counts how the atoms share the space.", "Our own script averages the atoms' charges, and gives any maximum of the density on a bond between two like atoms of a non-metal or metalloid to those atoms.", "Electrons between the atoms, as in an electride, count as an atom's unless the density has a maximum there.", "The remaining notes are on the crystal's structure and ground state.", "r²SCAN can give a metal moments that are too large, or that the real one lacks, and can choose the wrong order."], "values": {"mean_charges_e": {"Sc": 0.96, "Mn": -1.78, "Zn": -2.08}, "charges_of_unlike_sites_e": {"Sc1": 0.75, "Sc2": 0.87, "Sc3": 1.09, "Sc4": 1.16}, "mean_basin_volumes_Å3": {"Sc": 16.4, "Mn": 29.2, "Zn": 31.0}}, "structure": {"cell": {"a": 6.091, "b": 6.104, "c": 7.395, "alpha": 104.81, "beta": 96.78, "gamma": 105.14}, "sites": [["Sc", "2i", 0.0334, 0.3571, 0.3018], ["Sc", "2i", 0.1247, 0.8698, 0.317], ["Sc", "2i", 0.3013, 0.114, 0.0005], ["Sc", "2i", 0.422, 0.3718, 0.6695], ["Mn", "2i", 0.2319, 0.554, 0.9972], ["Zn", "2i", 0.4101, 0.8496, 0.6485]], "relaxed_in": "r²SCAN", "starting_structure": "a guess, made by putting other elements into a known structure and scaling its cell"}, "ground_state": {"method": "r²SCAN", "program": "our DFT code", "energy_above_hull_meV_per_atom": 67, "magnetic_order": "antiferromagnetic"}, "notes_on_the_results": {"notes": ["The remaining notes are on the crystal's structure and ground state.", "The crystal's relaxation began in space group C2/c with 12 atoms in the primitive cell, and didn't keep that symmetry."]}, "run_times": {"this_property": ["Our DFT code, r²SCAN single point with Bader charges (24 atoms, 192 k-points, spin-polarised): 12 min on 16 vCPUs (Intel Xeon)."]}}